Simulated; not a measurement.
{"material": "Fm-3m CeO₂(111) on R-3m Bi₂Te₃(0001)", "family": "junctions of semiconductors and insulators", "design": {"substrate": "Bi2Te3", "film": "CeO2", "fit": 1}, "method": "One abrupt interface between two stoichiometric slabs in vacuum, at 0 K, with the film strained to the substrate. Indices are on the axes of each space group's standard setting. Each crystal was relaxed beforehand in r²SCAN+rVV10 in VASP. The learned potential PET-MAD ranked its faces and endings, and with D3 chose the arrangement, and but for magnetic metals and some other magnets set the film's thinning and inner displacements and each slab's far face, which DFT holds as they are. r²SCAN+rVV10 in our DFT code (PAW, 480 eV, dipole correction) relaxed up to 6 Å on each side of the interface, and the same atoms of each slab alone, for up to three pairs of endings. The values are those of the pair with the highest work of separation less the cost of its two cuts, which is the potential's less what the bare slabs gain in DFT. Band edges are those of the unstrained bulk crystals in HSE06, plus any spin–orbit shift, lined up by the atoms' potentials in each slab's middle, and followed to the interface along any field there. The spin–orbit shifts of Bi₂Te₃ are HSE06's own, on that build. They're how far the whole zone's edges move, against the mean potential, when the coupling is turned on. The spin–orbit shifts of CeO₂ are from r²SCAN in VASP.", "check_against_measurements": {"summary": "The valence offsets were compared with published measurements on 103 pairs, whatever face was measured, and the conduction offsets on 40, many of them derived from measured gaps. They were 0.91 and 0.93 eV off (root mean square). Half of the valence offsets were within 0.38 eV, but 19 missed by over 1 eV, and the worst by 3.9 eV. Sorted afterwards, those with a face that is said to be made neutral by a partly filled plane, or with a warning of a field, did no better than predicting no change, and those with a gap of over 6 eV were about 1.2 eV off. The work and the dipole are unchecked. About a fifth of the library was added after this comparison: most of its magnets, ordered alloys and semimetals, every crystal of over 24 atoms, and those with Pr, Nd or a noble gas.", "properties": {"valence offset": {"bar": "missed, with a mean error in a change of 0.92 eV, against a bar of 0.35 and 1.76 for predicting no change", "least_change_taken_as_resolved": "0.95 eV"}, "conduction offset": {"bar": "missed, with a mean error in a change of 0.70 eV, against a bar of 0.35 and 1.42 for predicting no change", "least_change_taken_as_resolved": "0.95 eV"}}}, "known_limit": "Our DFT code often warns that a k-mesh, which is shifted off Γ, lacks the crystal's symmetry. For 107 bulk crystals with that warning, the HSE06 gaps were within 0.1 eV of VASP's. Its effect on the slabs is untested.", "warnings": ["Nothing tests how far the two crystals would react in time, or whether this interface could be grown. Other faces, endings or oxygen contents can give very different values."], "caution": "Some of these results are doubtful; see the notes after them.", "substrate": {"formula": "Bi2Te3", "space_group": "R-3m", "lattice_lengths_A": [4.393, 4.393, 31.582], "face": "(0001)", "cells_in_the_ending": 1, "outer_planes_before_relaxing": "Te, Bi at 1.7 Å", "on_the_relaxed_bare_face": "each element's outermost atom lies at a depth of 0.0 Å for Te and 1.7 Å for Bi", "hse06_gap_eV": 0.08, "r2scan_rvv10_gap_without_spin_orbit_coupling_eV": 0.72, "spin_orbit_coupling_included": true, "bare_ionisation_energy_eV": 5.3, "bare_electron_affinity_eV": 5.21}, "film": {"formula": "CeO2", "space_group": "Fm-3m", "lattice_lengths_A": [5.422, 5.422, 5.422], "face": "(111)", "cells_in_the_ending": 1, "outer_planes_before_relaxing": "O, Ce at 0.8 Å, O at 1.6 Å", "on_the_relaxed_bare_face": "each element's outermost atom lies at a depth of 0.0 Å for O and 0.8 Å for Ce", "note": "The lattice lengths are the unstrained crystal's, and the bare levels the strained film's.", "hse06_gap_eV": 3.48, "r2scan_rvv10_gap_without_spin_orbit_coupling_eV": 2.23, "spin_orbit_coupling_included": true, "bare_ionisation_energy_eV": 7.27, "bare_electron_affinity_eV": 3.79}, "fit": "4 cells of CeO₂(111) on 3 of Bi₂Te₃(0001), with [1-10] along [10-10], in 50.1 Å² and 117 atoms; the film is strained by −0.8% and −0.8% in the plane and +1.1% along its normal", "values": {"valence_offset_eV": -1.98, "conduction_offset_eV": 1.41, "work_of_separation_J_per_m2": 0.3, "shortest_distance_across_A": 3.09, "interface_dipole_eV": -0.01, "alignment": "straddling (type I), with the lower conduction edge in Bi₂Te₃ and the higher valence edge in Bi₂Te₃"}, "standard_errors": {}, "definitions": {"valence_offset_eV": "The film's valence edge less the substrate's.", "conduction_offset_eV": "The film's conduction edge less the substrate's.", "work_of_separation_J_per_m2": "The energy to part the interface into two relaxed slabs, with the film still strained.", "shortest_distance_across_A": "The shortest distance between an atom of the substrate and one of the film.", "interface_dipole_eV": "How far joining raises the film's levels against the substrate's, from where a common vacuum level puts them."}, "search": ["the learned potential PET-MAD, with D3's dispersion, relaxed 32 placings, and has a work of separation of 0.36 J/m² for this one", "Bi₂Te₃ ends, before relaxing and in one cell of its face, in Te, Bi at 1.7 Å", "CeO₂ ends, before relaxing and in one cell of its face, in O, Ce at 0.8 Å, O at 1.6 Å"], "other_endings": [], "bonding": "shortest distance across 3.09 Å (O–Te, the film's atom first); contacts within 1.17 times their covalent radii and 0.7 Å of both atoms' shortest: Ce–Te 4.0 per nm² at 3.74–3.79 Å", "structure": {"cell_A": [[0.0, 7.609, 0.0], [-6.59, -3.805, 0.0], [0.0, 0.0, 64.0]], "symbols": "Te Bi Te Bi Te Te Bi Te Bi Te Te Bi Te Bi Te Te Bi Te Bi Te Te Bi Te Bi Te Te Bi Te Bi Te Te Bi Te Bi Te Te Bi Te Bi Te Te Bi Te Bi Te O Ce O O Ce O O Ce O O Ce O O Ce O O Ce O O Ce O O Ce O O Ce O O Ce O O Ce O O Ce O O Ce O O Ce O O Ce O O Ce O O Ce O O Ce O O Ce O O Ce O O Ce O O Ce O O Ce O O Ce O", "substrate_atoms": 45, "positions_from_the_learned_potential_A": [[-4.39, 0.0, 7.67], [-2.19, 1.27, 9.38], [-4.39, 2.54, 11.44], [-4.39, 0.0, 13.48], [-2.2, 1.27, 15.2], [-4.39, 2.54, 18.21], [-2.2, 3.8, 19.93], [-2.2, 1.27, 21.97], [-4.39, 2.54, 24.0], [-2.2, 3.8, 25.72], [-2.2, 1.27, 28.74], [-4.39, 2.54, 30.45], [-4.43, -0.02, 32.51], [-2.22, 1.25, 34.53], [-4.36, 2.48, 36.22], [-6.58, -3.8, 7.67], [-4.39, -2.53, 9.38], [-6.59, -1.26, 11.44], [-6.59, -3.8, 13.48], [-4.39, -2.54, 15.2], [-6.59, -1.27, 18.21], [-4.39, -0.0, 19.93], [-4.39, -2.54, 21.97], [-6.59, -1.27, 24.0], [-4.39, -0.0, 25.72], [-4.39, -2.54, 28.74], [-0.0, 2.54, 30.45], [-6.55, 3.8, 32.5], [-4.39, -2.53, 34.56], [-0.06, 2.52, 36.24], [-2.19, 3.81, 7.67], [-6.58, 1.27, 9.38], [-2.19, -1.26, 11.44], [-2.2, 3.8, 13.48], [-0.0, 5.07, 15.2], [-2.2, -1.27, 18.21], [-0.0, -0.0, 19.93], [-0.0, 5.07, 21.97], [-2.2, -1.27, 24.0], [-0.0, -0.0, 25.72], [-6.59, 1.27, 28.74], [-2.2, -1.27, 30.45], [-2.21, 3.83, 32.5], [-0.03, 5.06, 34.57], [-2.2, -1.2, 36.26], [-3.99, 5.23, 56.33], [-1.79, 5.22, 55.56], [-2.89, -0.48, 54.75], [-1.79, 5.23, 53.21], [-2.89, -0.48, 52.41], [-3.99, 5.23, 51.62], [-2.89, -0.48, 50.05], [-3.99, 5.23, 49.26], [-1.79, 5.23, 48.47], [-3.99, 5.23, 46.89], [-1.79, 5.23, 46.1], [-2.89, -0.48, 45.3], [-1.8, 5.23, 43.74], [-2.89, -0.48, 42.95], [-3.99, 5.23, 42.15], [-2.88, -0.49, 40.61], [-3.99, 5.23, 39.82], [-1.78, 5.18, 39.05], [-3.99, 1.42, 56.33], [-1.79, 1.42, 55.56], [-2.89, 3.32, 54.75], [-1.79, 1.42, 53.21], [-2.89, 3.33, 52.41], [-3.99, 1.42, 51.62], [-2.89, 3.33, 50.05], [-3.99, 1.42, 49.26], [-1.79, 1.42, 48.47], [-3.99, 1.42, 46.89], [-1.79, 1.42, 46.1], [-2.89, 3.33, 45.3], [-1.79, 1.42, 43.74], [-2.89, 3.33, 42.95], [-3.99, 1.41, 42.14], [-2.91, 3.31, 40.6], [-3.98, 1.41, 39.78], [-1.82, 1.41, 39.03], [-0.69, 7.13, 56.33], [-5.09, 3.32, 55.56], [-6.18, -2.38, 54.75], [-5.09, 3.32, 53.21], [-6.19, -2.38, 52.41], [-0.69, 7.13, 51.62], [-6.19, -2.38, 50.05], [-0.69, 7.13, 49.26], [-5.09, 3.33, 48.47], [-0.7, 7.13, 46.89], [-5.09, 3.33, 46.1], [-6.19, -2.38, 45.3], [-5.09, 3.33, 43.74], [-6.19, -2.38, 42.95], [-0.69, 7.13, 42.14], [-6.2, -2.36, 40.61], [-0.69, 7.14, 39.8], [-5.13, 3.37, 39.04], [-0.69, 3.32, 56.33], [-5.09, -0.48, 55.56], [-6.18, 1.42, 54.75], [-5.09, -0.48, 53.21], [-6.19, 1.42, 52.41], [-0.69, 3.33, 51.62], [-6.19, 1.42, 50.05], [-0.69, 3.33, 49.26], [-5.09, -0.48, 48.47], [-0.7, 3.33, 46.89], [-5.09, -0.48, 46.1], [-6.19, 1.42, 45.3], [-5.09, -0.48, 43.74], [-6.19, 1.43, 42.94], [-0.71, 3.34, 42.14], [-6.17, 1.42, 40.6], [-0.7, 3.33, 39.8], [-5.06, -0.47, 39.03]], "relaxed_positions_A": [[-4.39, 0.0, 7.67], [-2.19, 1.27, 9.38], [-4.39, 2.54, 11.44], [-4.39, 0.0, 13.48], [-2.2, 1.27, 15.2], [-4.39, 2.54, 18.21], [-2.2, 3.8, 19.93], [-2.2, 1.27, 21.97], [-4.39, 2.54, 24.0], [-2.2, 3.8, 25.72], [-2.2, 1.27, 28.74], [-4.39, 2.54, 30.45], [-4.42, -0.02, 32.49], [-2.21, 1.26, 34.5], [-4.35, 2.49, 36.21], [-6.58, -3.8, 7.67], [-4.39, -2.53, 9.38], [-6.59, -1.26, 11.44], [-6.59, -3.8, 13.48], [-4.39, -2.54, 15.2], [-6.59, -1.27, 18.21], [-4.39, 0.0, 19.93], [-4.39, -2.54, 21.97], [-6.59, -1.27, 24.0], [-4.39, 0.0, 25.72], [-4.39, -2.54, 28.74], [0.0, 2.54, 30.45], [-6.56, 3.79, 32.48], [-4.39, -2.53, 34.52], [-0.05, 2.52, 36.23], [-2.19, 3.81, 7.67], [-6.58, 1.27, 9.38], [-2.19, -1.26, 11.44], [-2.2, 3.8, 13.48], [0.0, 5.07, 15.2], [-2.2, -1.27, 18.21], [0.0, 0.0, 19.93], [0.0, 5.07, 21.97], [-2.2, -1.27, 24.0], [0.0, 0.0, 25.72], [-6.59, 1.27, 28.74], [-2.2, -1.27, 30.45], [-2.21, 3.84, 32.48], [-0.01, 5.07, 34.54], [-2.2, -1.21, 36.23], [-3.99, 5.22, 56.36], [-1.79, 5.22, 55.59], [-2.89, -0.48, 54.78], [-1.79, 5.23, 53.24], [-2.9, -0.48, 52.44], [-3.99, 5.23, 51.65], [-2.89, -0.48, 50.08], [-3.99, 5.23, 49.29], [-1.8, 5.23, 48.5], [-3.99, 5.23, 46.92], [-1.8, 5.23, 46.13], [-2.89, -0.48, 45.33], [-1.8, 5.23, 43.75], [-2.89, -0.48, 42.97], [-3.99, 5.23, 42.16], [-2.88, -0.49, 40.63], [-4.0, 5.23, 39.84], [-1.78, 5.18, 39.07], [-3.99, 1.42, 56.36], [-1.79, 1.42, 55.59], [-2.89, 3.32, 54.78], [-1.79, 1.42, 53.24], [-2.9, 3.32, 52.44], [-3.99, 1.42, 51.65], [-2.89, 3.32, 50.08], [-3.99, 1.42, 49.29], [-1.8, 1.42, 48.5], [-3.99, 1.42, 46.92], [-1.8, 1.42, 46.13], [-2.89, 3.33, 45.33], [-1.79, 1.42, 43.75], [-2.9, 3.32, 42.96], [-3.99, 1.41, 42.16], [-2.91, 3.31, 40.62], [-3.99, 1.41, 39.82], [-1.81, 1.41, 39.05], [-0.69, 7.13, 56.36], [-5.09, 3.32, 55.59], [-6.19, -2.38, 54.78], [-5.09, 3.32, 53.24], [-6.19, -2.38, 52.44], [-0.7, 7.13, 51.65], [-6.19, -2.38, 50.08], [-0.7, 7.13, 49.29], [-5.09, 3.33, 48.5], [-0.7, 7.13, 46.92], [-5.09, 3.33, 46.13], [-6.19, -2.38, 45.33], [-5.09, 3.32, 43.75], [-6.19, -2.38, 42.97], [-0.69, 7.13, 42.15], [-6.2, -2.36, 40.63], [-0.7, 7.14, 39.84], [-5.13, 3.37, 39.07], [-0.69, 3.32, 56.36], [-5.09, -0.48, 55.59], [-6.19, 1.42, 54.78], [-5.09, -0.48, 53.24], [-6.19, 1.42, 52.44], [-0.7, 3.32, 51.65], [-6.19, 1.42, 50.08], [-0.7, 3.33, 49.29], [-5.09, -0.48, 48.5], [-0.7, 3.32, 46.92], [-5.09, -0.48, 46.13], [-6.19, 1.42, 45.33], [-5.09, -0.48, 43.75], [-6.19, 1.42, 42.96], [-0.7, 3.33, 42.16], [-6.18, 1.42, 40.62], [-0.7, 3.33, 39.82], [-5.05, -0.47, 39.05]], "largest_force_eV_per_A": 0.073}, "notes_on_the_results": {"warnings": ["Spin–orbit coupling may close or invert Bi₂Te₃'s gap, so its edges may be out by a few tenths of an eV.", "The comparison with measurements had no search of the whole zone, and took every spin–orbit shift from r²SCAN, so it doesn't test how the edges of Bi₂Te₃ are found here."]}, "run_times": ["structure search with the learned potential PET-MAD and D3 (117 atoms): 146 s on 16 vCPUs (AMD EPYC).", "r²SCAN+rVV10 potentials and edges of a bulk crystal in our DFT code (5 atoms): 7 s on 16 vCPUs (AMD EPYC).", "HSE06 band edges of a bulk crystal in our DFT code (5 atoms): 10 s on 16 vCPUs (AMD EPYC).", "r²SCAN+rVV10 potentials and edges of a bulk crystal in our DFT code (3 atoms): 14 s on 16 vCPUs (AMD EPYC).", "HSE06 band edges of a bulk crystal in our DFT code (3 atoms): 74 s on 16 vCPUs (AMD EPYC).", "r²SCAN+rVV10 relaxation of a slab in our DFT code, 2 runs (72 to 117 atoms): 719 to 18,732 s each on 16 vCPUs (AMD EPYC, Intel Xeon).", "r²SCAN+rVV10 single point of a slab in our DFT code, 2 runs (72 to 117 atoms): 317 to 9,060 s each on 16 vCPUs (AMD EPYC).", "r²SCAN+rVV10 relaxation of a slab in our DFT code (45 atoms): 47 s on 16 vCPUs (AMD EPYC).", "r²SCAN+rVV10 single point of a slab in our DFT code (45 atoms): 53 s on 16 vCPUs (AMD EPYC).", "HSE06 band edges of Bi₂Te₃, at listed points and over the zone, in our DFT code (5 atoms): 14 s on 16 vCPUs (AMD EPYC).", "HSE06 band edges of Bi₂Te₃ over the zone, without and with spin–orbit coupling, each started from r²SCAN, in our DFT code (5 atoms): 174 s on 16 vCPUs (Intel Xeon).", "HSE06 band edges of CeO₂, at listed points and over the zone, in our DFT code (3 atoms): 7 s on 16 vCPUs (AMD EPYC)."]}